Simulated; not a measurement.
{"series": "Adsorption of Sn(NMe2)4 on TiN(111)", "what_changes": "how the surface is ended", "about": "These values are gathered from the members' own records, and the series may have further members that aren't given here. A pair of members is compared in the methods that have both. The methods disagree on it if two put it in opposite orders, each by more than any stated margin, and it's otherwise too close to tell if one is within that margin. Signs are counted likewise. A percentage is null where the mean size is within the margin. Agreement between methods doesn't show that they're right.", "quantities": [{"quantity": "adsorption energy, in eV", "methods_and_checks": ["Plane-wave PAW DFT, with one adsorbate in a periodic slab's cell. A learned potential proposed the poses, r²SCAN+rVV10 relaxed the best, and the other functionals took its lowest structure, which they relaxed again on metals and left as it was elsewhere, so another form may be lower in them. Each value is for the lowest structure found in which the adsorbate stays whole, counted from the clean slab and the free adsorbate, and is negative for binding. A member that reacted in every start, or in effect in its lowest structure, is missing. Reactions weren't searched for and no barrier was calculated, so a member with no remark on a lower product may be only metastable too. Members can also differ in their cell, as each one's coverage shows, and unlike surfaces in their slab's thickness and in how fully they're ended."], "members": [{"member": "TiN(111), with a full layer of NH in the places of the next N", "note": "1.1 per nm²; hydrogen-bonded; its class is unchecked against measurements", "r²SCAN+rVV10": -0.88, "rev-vdW-DF2": -0.76, "vdW-DF2": -0.8}, {"member": "TiN(111), with a full layer of O in the places of the next N", "note": "1.1 per nm²; N bonded to the surface's Ti at 2.27 Å, with 3 Ti–N bonds of the slab opened; its class is unchecked against measurements", "r²SCAN+rVV10": -1.75, "rev-vdW-DF2": -1.54, "vdW-DF2": -2.09}, {"member": "TiN(111), with a full layer of O in the places of the next N, and H on one O in three", "note": "1.1 per nm²; no bond to the surface; the search also met a lower product of a reaction, at -4.79 eV in r²SCAN+rVV10; its class is unchecked against measurements", "r²SCAN+rVV10": -0.85, "rev-vdW-DF2": -0.71, "vdW-DF2": -1.15}], "agreement": {"margin": 0.05, "all methods": {"on_each_member's_sign": {"agree": 3, "disagree": 0}, "on_each_pair's_order": {"agree": 2, "disagree": 0, "too_close_to_tell": 1}}, "rev-vdW-DF2 against r²SCAN+rVV10": {"on_each_member's_sign": {"agree": 3, "disagree": 0}, "on_each_pair's_order": {"agree": 2, "disagree": 0, "too_close_to_tell": 1}, "mean_difference": 0.157, "mean_absolute_difference_as_percent_of_the_mean_size": 13.5, "mean_absolute_difference_in_changes_between_members_as_percent_of_their_mean_size": 10.0}, "vdW-DF2 against r²SCAN+rVV10": {"on_each_member's_sign": {"agree": 3, "disagree": 0}, "on_each_pair's_order": {"agree": 2, "disagree": 0, "too_close_to_tell": 1}, "mean_difference": -0.187, "mean_absolute_difference_as_percent_of_the_mean_size": 20.7, "mean_absolute_difference_in_changes_between_members_as_percent_of_their_mean_size": 46.7}}}]}